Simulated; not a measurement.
{"reaction": "NbCl5 + HN(CH3)2 → Nb(N(CH3)2)Cl4 + HCl", "what": "Protolysis in the gas: the N(CH3)2 of HN(CH3)2 takes the place of Cl on Nb, and that leaves with its H.", "about": "One reaction of two uncharged molecules in the gas. The first is a precursor for atomic layer or chemical vapour deposition, a fragment of one or the product of its earlier exchanges, and the other a co-reactant, etchant, by-product or radical that it may meet. Such reactions run where doses overlap, and are only analogues of those on a surface. The reaction was listed by rule, so the same pair may react faster in another way, and its molecules may never have been made. Each is taken as a monomer, though some, such as BH3 and many of Al's, dimerise. Formulas show which atoms are joined, and no multiple bonds.", "method": {"program": "PySCF 2.15.1, in Gaussian basis sets with density fitting. Elements beyond Kr have scalar-relativistic core potentials, and lighter ones no relativity.", "search": "The learned potential OrbMol-v2 searched each molecule's shapes, conformers and spins. It sought the path from random guesses with the bonds half made, and by drawing the free molecules together, and followed each saddle down on both sides. Isomers of one complex are taken to interconvert freely.", "structures": "The lowest few forms of each molecule and the lowest path's saddles were relaxed in ωB97X-D3(BJ), in def2-TZVP with def2-SVP on C and H. So were that path's intermediates, and the reactants' complex and the deepest one where the potential binds them by over 34 kJ/mol, in one whole spin. That functional also gave the harmonic vibrations (by finite differences), the dipoles, the Mayer bond orders and the Hirshfeld charges, whose free atoms are spherical, spin-restricted Hartree–Fock ones.", "energies": "Single points on those structures in def2-TZVPD, with no counterpoise correction. ωB97M-V is the main method, and each molecule has the spin that is lowest in it. Open shells are unrestricted, and so is a singlet saddle, pair's complex or molecule with a partly filled d shell, where ωB97X-D3(BJ) finds that lower. Those states were tested for stability only in that functional, from which the others start. The d⁰ molecules of Cr, Ru and Os were tested too, unless a doubt says otherwise, but are taken as open shells only where all four functionals prefer that by 8 kJ/mol or more, since exact exchange favours it. Other singlet molecules are restricted and untested. r²SCAN has no exact exchange, and usually puts barriers too low. Spin–orbit coupling is left out, but for the levels of free O, OH and halogen atoms, which are from separate first-order PBE0 runs in our DFT code.", "CCSD(T)": "On restricted Hartree–Fock orbitals with a frozen core, in def2-TZVPP, plus MP2's change on going to def2-QZVPP. It isn't extrapolated to a complete basis. Transition metals' outer s and p shells, and the d shells of Ga to Br and In to I, are correlated in these valence bases with no counterpoise correction, which overbinds their saddles and complexes (by up to 26 kJ/mol, or 39%, in a few tests in MP2).", "thermal_terms": "Ideal gases at 1 bar, of rigid rotors with unscaled harmonic vibrations, each in one conformer. The entropy of modes under about 100 cm⁻¹ is damped by Grimme's formula. All the methods share these terms.", "rates": "Transition-state theory from the free reactants over each saddle, with Eckart's tunnelling. That is in series with their meeting, as hard spheres 5 Å across, and with the products' parting, by detailed balance with such a meeting (or for a single product, with its falling apart at kT/h). They're forward rates, in the limit of high pressure, with any complex in a steady state. An error of 10 kJ/mol changes one eightfold at 300 °C. The shared entropies' error can be tenfold too, and isn't in the spread."}, "known_errors": ["Against measurements on small molecules, ωB97M-V missed three of our five marks. Its reaction enthalpies are off by 7 kJ/mol on average (8%) in 27 cases with no transition metal, which passed, and by 20 (24%) in 14 with one, which missed. Its 16 rates of abstraction are off threefold on average, which passed. Its 12 other rates are off twentyfold, and their changes between like cases by 106%, which missed. The worst are its only two of transition metals: Ti(NMe2)4 with NH3 is ten million times too slow, for no known reason, and Fe(CO)4 with H2, which changes spin, 20,000 times too fast. Its 20 activation energies are off by 7 kJ/mol (42%), which missed. In that order CCSD(T), which lacks that Ti case, is off by 6%, 16%, elevenfold, eightfold and 21%. Four more cases have no calculated rate. Nearly all the rates are of silanes and germanes, and none is of Mo, W, Ru, Rh or Ir, nor of an exchange between centres, a silylation, an addition to an oxo or a transfer of O.", "In 47 random cases with a rate, most of them small, a separate search from other random starts gave one over ten times higher in 1 (2%), by 300,000 times, and over ten times lower in 2.", "DFT refines only the potential's lowest saddle for a stage, unless that fails. "], "molecules": {"NbCl5": {"spin": "singlet", "reacting_bonds": ["Nb–Cl 2.30 Å, order 1.13"], "charges_e": ["Nb +0.74"], "dipole_D": 0.02, "symmetry_number": 6}, "HN(CH3)2": {"spin": "singlet", "reacting_bonds": ["H–N 1.01 Å, order 0.98"], "dipole_D": 1.07, "symmetry_number": 1}, "Nb(N(CH3)2)Cl4": {"spin": "singlet", "reacting_bonds": ["Nb–N 1.88 Å, order 1.28"], "charges_e": ["Nb +0.76"], "dipole_D": 5.14, "symmetry_number": 2}, "HCl": {"spin": "singlet", "reacting_bonds": ["H–Cl 1.28 Å, order 0.99"], "dipole_D": 1.26, "symmetry_number": 1}}, "reaction_enthalpy_at_298_K_kJ_mol": {"ωB97M-V": -10.4, "PW6B95-D3(BJ)": -3.0, "PBE0-D3(BJ)": -4.1, "r²SCAN-D4": -0.4, "CCSD(T)": -15.3, "range": "14.9 kJ/mol, of values near zero", "signs": "too near zero to tell"}, "of_which_zero_point_kJ_mol": -12.8, "reaction_entropy_at_298_K_J_mol_K": -7.4, "ωB97M-V_reaction_free_energy_at_1_bar_kJ_mol": {"100 °C": -7.3, "200 °C": -6.3, "300 °C": -5.5, "400 °C": -4.7}, "paths": [{"whole_spin": "singlet", "tries": 128, "path": "The lowest found. A lower one may exist.", "stages": [{"saddle_between": "the reactants' complex and the products' complex, by descents on the potential, whose saddle is like this one", "imaginary_mode_cm-1": "577i", "enthalpy_over_the_free_reactants_at_298_K_kJ_mol": {"ωB97M-V": 31.8, "PW6B95-D3(BJ)": 33.8, "PBE0-D3(BJ)": 28.5, "r²SCAN-D4": 25.6, "CCSD(T)": 25.7, "range": "8.2 kJ/mol, 28% of their mean size", "signs": "agree"}, "of_which_zero_point_kJ_mol": -9.3, "entropy_at_298_K_J_mol_K": -166.1, "parting": ["Nb–Cl 2.79 Å, order 0.47", "H–N 1.56 Å, order 0.16"], "forming": ["Nb–N 2.04 Å, order 0.85", "H–Cl 1.40 Å, order 0.71"], "charge_on_the_first_reactants_atoms_e": -0.06, "structure_Å": "Nb 0.00 0.00 0.00; Cl 1.60 1.68 0.13; Cl -1.68 -1.52 -0.48; Cl -1.54 1.64 0.46; Cl -0.53 0.74 -2.64; Cl 0.51 -0.93 1.98; C 1.44 -2.39 -1.06; H 1.57 -2.89 -2.03; H 0.57 -2.81 -0.56; H 2.33 -2.58 -0.44; N 1.29 -0.94 -1.27; H 0.29 -0.35 -2.31; C 2.48 -0.38 -1.92; H 2.77 -1.02 -2.78; H 2.29 0.63 -2.29; H 3.32 -0.34 -1.21"}], "lowest_complexes_found": [{"what": "the reactants' complex", "enthalpy_over_the_free_reactants_at_298_K_kJ_mol": {"ωB97M-V": -122.8, "PW6B95-D3(BJ)": -118.1, "PBE0-D3(BJ)": -115.5, "r²SCAN-D4": -113.3, "range": "9.5 kJ/mol, 8% of their mean size", "signs": "agree"}, "entropy_at_298_K_J_mol_K": -175.9, "parting": ["Nb–Cl 2.33 Å, order 1.08", "H–N 1.02 Å, order 0.94"], "forming": ["Nb–N 2.38 Å, order 0.40", "H–Cl 2.71 Å, order 0.00"], "charge_on_the_first_reactants_atoms_e": -0.19}]}], "rates": {"°C": [100, 200, 300, 400], "log10_rate_constant_cm3_per_molecule_and_s": {"ωB97M-V": [-19.5, -18.4, -17.6, -17.0], "PW6B95-D3(BJ)": [-19.7, -18.6, -17.8, -17.2], "PBE0-D3(BJ)": [-19.0, -18.0, -17.3, -16.8], "r²SCAN-D4": [-18.6, -17.7, -17.0, -16.5], "CCSD(T)": [-18.6, -17.7, -17.0, -16.5], "range": [1.1, 0.9, 0.8, 0.7]}, "ωB97M-V_log10_chance_per_collision": [-10.0, -9.0, -8.2, -7.7], "ωB97M-V_limited_at_300_°C_by": "a saddle", "ωB97M-V_tunnelling_factor_at_the_highest_saddle": [1.3, 1.2, 1.1, 1.1]}, "run_times": ["search over shapes, conformers and spins, with the learned potential OrbMol-v2, 4 runs (2 to 14 atoms): 10 to 53 s each on 4 vCPUs (AMD EPYC).", "ωB97X-D3(BJ) relaxations and vibrations, and single points in four functionals, in PySCF, 2 runs (6 to 14 atoms): 462 to 1,302 s each on 8 vCPUs (AMD EPYC).", "ωB97X-D3(BJ) relaxations and vibrations, and single points in four functionals, in PySCF, 2 runs (2 to 10 atoms): 8 to 95 s each on 4 vCPUs (AMD EPYC).", "search for a reaction's path, with the learned potential OrbMol-v2, 2 runs (16 atoms): 214 to 441 s each on 16 vCPUs (AMD EPYC, Intel Xeon).", "ωB97X-D3(BJ) saddle search and vibrations, and single points in four functionals, in PySCF (16 atoms): 943 s on 16 vCPUs (AMD EPYC).", "ωB97X-D3(BJ) relaxation of a complex, its vibrations, and single points in four functionals, in PySCF (16 atoms): 1,076 s on 16 vCPUs (AMD EPYC).", "CCSD(T) in a triple-zeta basis, and MP2 in that and a quadruple-zeta one, in PySCF, 2 runs (14 to 16 atoms): 2,684 to 6,899 s each on 32 vCPUs (Intel Xeon).", "CCSD(T) in a triple-zeta basis, and MP2 in that and a quadruple-zeta one, in PySCF (6 atoms): 583 s on 16 vCPUs (AMD EPYC).", "CCSD(T) in a triple-zeta basis, and MP2 in that and a quadruple-zeta one, in PySCF, 2 runs (2 to 10 atoms): 4 to 91 s each on 4 vCPUs (AMD EPYC)."]}